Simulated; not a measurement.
{"reaction": "MoH2Cp2 + CH3OH → MoH(CH3O)Cp2 + H2", "what": "Protolysis in the gas: the CH3O of CH3OH takes the place of H on Mo, and that leaves with its H.", "abbreviations": {"Cp": "cyclopentadienyl, C5H5"}, "about": "One reaction of two uncharged molecules in the gas. The first is a precursor for atomic layer or chemical vapour deposition, a fragment of one or the product of its earlier exchanges, and the other a co-reactant, etchant, by-product or radical that it may meet. Such reactions run where doses overlap, and are only analogues of those on a surface. The reaction was listed by rule, so the same pair may react faster in another way, and its molecules may never have been made. Each is taken as a monomer, though some, such as BH3 and many of Al's, dimerise. Formulas show which atoms are joined, and no multiple bonds.", "method": {"program": "PySCF 2.15.1, in Gaussian basis sets with density fitting. Elements beyond Kr have scalar-relativistic core potentials, and lighter ones no relativity.", "search": "The learned potential OrbMol-v2 searched each molecule's shapes, conformers and spins. It sought the path from random guesses with the bonds half made, and by drawing the free molecules together, and followed each saddle down on both sides. Isomers of one complex are taken to interconvert freely.", "structures": "The lowest few forms of each molecule and the lowest path's saddles were relaxed in ωB97X-D3(BJ), in def2-TZVP with def2-SVP on C and H. So were that path's intermediates, and the reactants' complex and the deepest one where the potential binds them by over 34 kJ/mol, in one whole spin. That functional also gave the harmonic vibrations (by finite differences), the dipoles, the Mayer bond orders and the Hirshfeld charges, whose free atoms are spherical, spin-restricted Hartree–Fock ones.", "energies": "Single points on those structures in def2-TZVPD, with no counterpoise correction. ωB97M-V is the main method, and each molecule has the spin that is lowest in it. Open shells are unrestricted, and so is a singlet saddle, pair's complex or molecule with a partly filled d shell, where ωB97X-D3(BJ) finds that lower. Those states were tested for stability only in that functional, from which the others start. The d⁰ molecules of Cr, Ru and Os were tested too, unless a doubt says otherwise, but are taken as open shells only where all four functionals prefer that by 8 kJ/mol or more, since exact exchange favours it. Other singlet molecules are restricted and untested. r²SCAN has no exact exchange, and usually puts barriers too low. Spin–orbit coupling is left out, but for the levels of free O, OH and halogen atoms, which are from separate first-order PBE0 runs in our DFT code.", "thermal_terms": "Ideal gases at 1 bar, of rigid rotors with unscaled harmonic vibrations, each in one conformer. The entropy of modes under about 100 cm⁻¹ is damped by Grimme's formula. All the methods share these terms.", "rates": "Transition-state theory from the free reactants over each saddle, with Eckart's tunnelling. That is in series with their meeting, as hard spheres 5 Å across, and with the products' parting, by detailed balance with such a meeting (or for a single product, with its falling apart at kT/h). They're forward rates, in the limit of high pressure, with any complex in a steady state. An error of 10 kJ/mol changes one eightfold at 300 °C. The shared entropies' error can be tenfold too, and isn't in the spread."}, "known_errors": ["Against measurements on small molecules, ωB97M-V missed three of our five marks. Its reaction enthalpies are off by 7 kJ/mol on average (8%) in 27 cases with no transition metal, which passed, and by 20 (24%) in 14 with one, which missed. Its 16 rates of abstraction are off threefold on average, which passed. Its 12 other rates are off twentyfold, and their changes between like cases by 106%, which missed. The worst are its only two of transition metals: Ti(NMe2)4 with NH3 is ten million times too slow, for no known reason, and Fe(CO)4 with H2, which changes spin, 20,000 times too fast. Its 20 activation energies are off by 7 kJ/mol (42%), which missed. In that order CCSD(T), which lacks that Ti case, is off by 6%, 16%, elevenfold, eightfold and 21%. Four more cases have no calculated rate. Nearly all the rates are of silanes and germanes, and none is of Mo, W, Ru, Rh or Ir, nor of an exchange between centres, a silylation, an addition to an oxo or a transfer of O.", "In 47 random cases with a rate, most of them small, a separate search from other random starts gave one over ten times higher in 1 (2%), by 300,000 times, and over ten times lower in 2.", "DFT refines only the potential's lowest saddle for a stage, unless that fails. "], "molecules": {"MoH2Cp2": {"spin": "singlet", "reacting_bonds": ["Mo–H 1.67 Å, order 0.84"], "charges_e": ["Mo +0.35"], "dipole_D": 1.38, "symmetry_number": 2}, "CH3OH": {"spin": "singlet", "reacting_bonds": ["H–O 0.96 Å, order 0.98"], "dipole_D": 1.78, "symmetry_number": 1}, "MoH(CH3O)Cp2": {"spin": "singlet", "reacting_bonds": ["Mo–O 2.03 Å, order 0.76"], "charges_e": ["Mo +0.49"], "dipole_D": 2.55, "symmetry_number": 1}, "H2": {"spin": "singlet", "reacting_bonds": ["H–H 0.76 Å, order 1.00"], "dipole_D": 0.0, "symmetry_number": 2}}, "reaction_enthalpy_at_298_K_kJ_mol": {"ωB97M-V": 29.1, "PW6B95-D3(BJ)": 23.9, "PBE0-D3(BJ)": 33.9, "r²SCAN-D4": 11.4, "range": "22.5 kJ/mol, 92% of their mean size", "signs": "agree"}, "of_which_zero_point_kJ_mol": -18.0, "reaction_entropy_at_298_K_J_mol_K": -49.2, "ωB97M-V_reaction_free_energy_at_1_bar_kJ_mol": {"100 °C": 47.6, "200 °C": 52.5, "300 °C": 57.0, "400 °C": 61.3}, "paths": [{"whole_spin": "singlet", "tries": 184, "path": "The lowest found. A lower one may exist.", "stages": [{"saddle_between": "the reactants' complex and the products' complex, by descents in DFT", "imaginary_mode_cm-1": "1397i", "enthalpy_over_the_free_reactants_at_298_K_kJ_mol": {"ωB97M-V": 224.0, "PW6B95-D3(BJ)": 215.1, "PBE0-D3(BJ)": 215.1, "r²SCAN-D4": 195.2, "range": "28.8 kJ/mol, 14% of their mean size", "signs": "agree"}, "of_which_zero_point_kJ_mol": -13.2, "entropy_at_298_K_J_mol_K": -153.4, "parting": ["Mo–H 2.43 Å, order 0.39", "H–O 1.21 Å, order 0.38"], "forming": ["Mo–O 2.60 Å, order 0.32", "H–H 1.00 Å, order 0.55"], "other_bonds_between_the_two": ["Mo–H 2.43 Å, order 0.14"], "charge_on_the_first_reactants_atoms_e": 0.27, "structure_Å": "Mo 0.00 0.00 0.00; C -0.76 1.69 1.21; H -1.24 2.57 0.80; C -1.44 0.53 1.72; H -2.51 0.32 1.68; C -0.46 -0.31 2.28; H -0.64 -1.31 2.69; C 0.82 0.28 2.12; H 1.77 -0.14 2.46; C 0.65 1.54 1.45; H 1.43 2.27 1.25; C -0.29 -0.82 -2.15; H -0.39 -1.90 -2.29; C -1.34 0.07 -1.85; H -2.40 -0.17 -1.82; C -0.74 1.35 -1.60; H -1.28 2.27 -1.41; C 0.68 1.23 -1.73; H 1.41 2.03 -1.66; C 0.95 -0.14 -2.09; H 1.93 -0.58 -2.26; H -1.36 -1.97 0.41; H 1.60 -0.37 0.08; C 1.43 -3.04 0.90; H 1.69 -4.10 0.71; H 2.37 -2.48 1.05; H 0.87 -3.01 1.86; O 0.68 -2.50 -0.16; H -0.48 -2.38 0.16"}], "lowest_complexes_found": [{"what": "the reactants' complex", "enthalpy_over_the_free_reactants_at_298_K_kJ_mol": {"ωB97M-V": -29.2, "PW6B95-D3(BJ)": -27.1, "PBE0-D3(BJ)": -29.8, "r²SCAN-D4": -29.2, "range": "2.7 kJ/mol, 9% of their mean size", "signs": "agree"}, "entropy_at_298_K_J_mol_K": -136.4, "parting": ["Mo–H 1.68 Å, order 0.83", "H–O 0.97 Å, order 0.93"], "forming": ["Mo–O 3.66 Å, order 0.00", "H–H 1.91 Å, order 0.03"], "charge_on_the_first_reactants_atoms_e": 0.08}]}], "rates": {"°C": [100, 200, 300, 400], "log10_rate_constant_cm3_per_molecule_and_s": {"ωB97M-V": [-45.1, -38.7, -34.4, -31.3], "PW6B95-D3(BJ)": [-43.9, -37.7, -33.5, -30.6], "PBE0-D3(BJ)": [-43.9, -37.7, -33.5, -30.6], "r²SCAN-D4": [-41.1, -35.5, -31.7, -29.0], "range": [4.0, 3.2, 2.7, 2.3]}, "ωB97M-V_log10_chance_per_collision": [-35.7, -29.3, -25.1, -22.0], "ωB97M-V_limited_at_300_°C_by": "a saddle", "ωB97M-V_tunnelling_factor_at_the_highest_saddle": [5.2, 2.4, 1.8, 1.5]}, "run_times": ["search over shapes, conformers and spins, with the learned potential OrbMol-v2, 3 runs (2 to 23 atoms): 12 to 127 s each on 4 vCPUs (AMD EPYC, Intel Xeon).", "ωB97X-D3(BJ) relaxations and vibrations, and single points in four functionals, in PySCF (23 atoms): 2,501 s on 8 vCPUs (AMD EPYC).", "ωB97X-D3(BJ) relaxations and vibrations, and single points in four functionals, in PySCF, 2 runs (2 to 6 atoms): 8 to 31 s each on 4 vCPUs (AMD EPYC).", "search over shapes, conformers and spins, with the learned potential OrbMol-v2 (27 atoms): 215 s on 16 vCPUs (AMD EPYC).", "ωB97X-D3(BJ) relaxations and vibrations, and single points in four functionals, in PySCF (27 atoms): 4,176 s on 16 vCPUs (Intel Xeon).", "search for a reaction's path, with the learned potential OrbMol-v2, 2 runs (29 atoms): 1,703 to 1,897 s each on 16 vCPUs (AMD EPYC).", "ωB97X-D3(BJ) saddle search and vibrations, and single points in four functionals, in PySCF (29 atoms): 4,756 s on 16 vCPUs (AMD EPYC).", "ωB97X-D3(BJ) relaxation of a complex, its vibrations, and single points in four functionals, in PySCF (29 atoms): 3,393 s on 16 vCPUs (AMD EPYC)."]}